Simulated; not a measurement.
{"series": "Local modes of C_Al–Cl_O in α-Al₂O₃, by charge", "what_changes": "the charge", "about": "These values are gathered from the members' own records, and the series may have further members that aren't given here. A pair of members is compared in the methods that have both. The methods disagree on it if two put it in opposite orders, each by more than any stated margin, and it's otherwise too close to tell if one is within that margin. Signs are counted likewise. A percentage is null where the mean size is within the margin. Agreement between methods doesn't show that they're right.", "quantities": [{"quantity": "the harmonic wavenumber of the highest local vibrational mode of the defect's light atoms and their neighbours, in cm⁻¹", "methods_and_checks": ["Plane-wave PAW DFT in VASP, by finite displacements, in cells of 64 to 224 sites. Each method relaxes the defect itself, on one fixed lattice. A mode counts as local only outside the host's phonon bands, so a defect with none may still vibrate faster than one whose mode lies in a gap between them. Another method's value is for the mode that is highest in r²SCAN, though it may not be that method's own highest. It's r²SCAN's value times their ratio, which may be from a smaller cell or fewer k-points. A small v is a vacancy. For modes of heavier atoms, r²SCAN passed a check against 45 measured lines in semiconductors, with none in an oxide. It found no mode for one. Its harmonic values of the rest were 2.0% off on average and 9% at worst, and its changes between defects in one host were 8% off, with the right sign in 269 of the 270 that were over 3%. HSE06 was about 2% off, and PBEsol and RPBE 3 to 4% too low."], "members": [{"member": "0", "note": "In r²SCAN it lies 24% above the host's phonon bands. The light atom with the largest share is C (64%), which is nearest to O at 1.38 Å and O at 1.41 Å.", "r²SCAN": 1087.0, "HSE06": 1129.0, "PBEsol": 1051.0, "RPBE": 1046.0}, {"member": "+1", "note": "In r²SCAN it lies 33% above the host's phonon bands. The light atom with the largest share is C (68%), which is nearest to O at 1.36 Å and O at 1.41 Å.", "r²SCAN": 1163.0, "HSE06": 1217.0, "PBEsol": 1154.0, "RPBE": 1137.0}, {"member": "+2", "note": "In r²SCAN it lies 67% above the host's phonon bands. The light atom with the largest share is C (74%), which is nearest to O at 1.29 Å and O at 1.30 Å.", "r²SCAN": 1466.0, "HSE06": 1505.0, "PBEsol": 1461.0, "RPBE": 1447.0}], "agreement": {"margin": 10.0, "all methods": {"on_each_member's_sign": {"agree": 3, "disagree": 0}, "on_each_pair's_order": {"agree": 3, "disagree": 0}}, "HSE06 against r²SCAN": {"on_each_member's_sign": {"agree": 3, "disagree": 0}, "on_each_pair's_order": {"agree": 3, "disagree": 0}, "mean_difference": 45.0, "mean_absolute_difference_as_percent_of_the_mean_size": 3.6, "mean_absolute_difference_in_changes_between_members_as_percent_of_their_mean_size": 4.0}, "PBEsol against r²SCAN": {"on_each_member's_sign": {"agree": 3, "disagree": 0}, "on_each_pair's_order": {"agree": 3, "disagree": 0}, "mean_difference": -16.7, "mean_absolute_difference_as_percent_of_the_mean_size": 1.3, "mean_absolute_difference_in_changes_between_members_as_percent_of_their_mean_size": 8.2}, "RPBE against r²SCAN": {"on_each_member's_sign": {"agree": 3, "disagree": 0}, "on_each_pair's_order": {"agree": 3, "disagree": 0}, "mean_difference": -28.7, "mean_absolute_difference_as_percent_of_the_mean_size": 2.3, "mean_absolute_difference_in_changes_between_members_as_percent_of_their_mean_size": 5.8}}}]}